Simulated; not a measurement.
{"reaction": "TaHCp2 + HF → TaH2Cp2F", "what": "Oxidative addition in the gas: the metal inserts into the F–H bond of HF.", "abbreviations": {"Cp": "cyclopentadienyl, C5H5"}, "about": "One reaction of two uncharged molecules in the gas. The first is a precursor for atomic layer or chemical vapour deposition, a fragment of one or the product of its earlier exchanges, and the other a co-reactant, etchant, by-product or radical that it may meet. Such reactions run where doses overlap, and are only analogues of those on a surface. The reaction was listed by rule, so the same pair may react faster in another way, and its molecules may never have been made. Each is taken as a monomer, though some, such as BH3 and many of Al's, dimerise. Formulas show which atoms are joined, and no multiple bonds.", "method": {"program": "PySCF 2.15.1, in Gaussian basis sets with density fitting. Elements beyond Kr have scalar-relativistic core potentials, and lighter ones no relativity.", "search": "The learned potential OrbMol-v2 searched each molecule's shapes, conformers and spins. It sought the path from random guesses with the bonds half made, and by drawing the free molecules together, and followed each saddle down on both sides. Isomers of one complex are taken to interconvert freely.", "structures": "The lowest few forms of each molecule and the lowest path's saddles were relaxed in ωB97X-D3(BJ), in def2-TZVP with def2-SVP on C and H. So were that path's intermediates, and the reactants' complex and the deepest one where the potential binds them by over 34 kJ/mol, in one whole spin. That functional also gave the harmonic vibrations (by finite differences), the dipoles, the Mayer bond orders and the Hirshfeld charges, whose free atoms are spherical, spin-restricted Hartree–Fock ones.", "energies": "Single points on those structures in def2-TZVPD, with no counterpoise correction. ωB97M-V is the main method, and each molecule has the spin that is lowest in it. Open shells are unrestricted, and so is a singlet saddle, pair's complex or molecule with a partly filled d shell, where ωB97X-D3(BJ) finds that lower. Those states were tested for stability only in that functional, from which the others start. The d⁰ molecules of Cr, Ru and Os were tested too, unless a doubt says otherwise, but are taken as open shells only where all four functionals prefer that by 8 kJ/mol or more, since exact exchange favours it. Other singlet molecules are restricted and untested. r²SCAN has no exact exchange, and usually puts barriers too low. Spin–orbit coupling is left out, but for the levels of free O, OH and halogen atoms, which are from separate first-order PBE0 runs in our DFT code.", "thermal_terms": "Ideal gases at 1 bar, of rigid rotors with unscaled harmonic vibrations, each in one conformer. The entropy of modes under about 100 cm⁻¹ is damped by Grimme's formula. All the methods share these terms.", "rates": "Transition-state theory from the free reactants over each saddle, with Eckart's tunnelling. That is in series with their meeting, as hard spheres 5 Å across, and with the products' parting, by detailed balance with such a meeting (or for a single product, with its falling apart at kT/h). They're forward rates, in the limit of high pressure, with any complex in a steady state. An error of 10 kJ/mol changes one eightfold at 300 °C. The shared entropies' error can be tenfold too, and isn't in the spread."}, "known_errors": ["Against measurements on small molecules, ωB97M-V missed three of our five marks. Its reaction enthalpies are off by 7 kJ/mol on average (8%) in 27 cases with no transition metal, which passed, and by 20 (24%) in 14 with one, which missed. Its 16 rates of abstraction are off threefold on average, which passed. Its 12 other rates are off twentyfold, and their changes between like cases by 106%, which missed. The worst are its only two of transition metals: Ti(NMe2)4 with NH3 is ten million times too slow, for no known reason, and Fe(CO)4 with H2, which changes spin, 20,000 times too fast. Its 20 activation energies are off by 7 kJ/mol (42%), which missed. In that order CCSD(T), which lacks that Ti case, is off by 6%, 16%, elevenfold, eightfold and 21%. Four more cases have no calculated rate. Nearly all the rates are of silanes and germanes, and none is of Mo, W, Ru, Rh or Ir, nor of an exchange between centres, a silylation, an addition to an oxo or a transfer of O.", "In 47 random cases with a rate, most of them small, a separate search from other random starts gave one over ten times higher in 1 (2%), by 300,000 times, and over ten times lower in 2.", "DFT refines only the potential's lowest saddle for a stage, unless that fails. "], "molecules": {"TaHCp2": {"spin": "triplet", "other_spins_over_it_kJ_mol": {"singlet, as one determinant that mixes spins (⟨S²⟩ is 1.00 in ωB97M-V), so the pure spin's gap can be twice this": {"ωB97M-V": 24.5, "PW6B95-D3(BJ)": 23.0, "PBE0-D3(BJ)": 22.8, "r²SCAN-D4": 19.1}}, "charges_e": ["Ta +0.24"], "dipole_D": 1.9, "symmetry_number": 2}, "HF": {"spin": "singlet", "reacting_bonds": ["F–H 0.93 Å, order 0.97"], "charges_e": ["F -0.22"], "dipole_D": 1.9, "symmetry_number": 1}, "TaH2Cp2F": {"spin": "singlet", "reacting_bonds": ["Ta–F 2.01 Å, order 0.84", "Ta–H 1.76 Å, order 0.91"], "charges_e": ["Ta +0.40"], "dipole_D": 3.95, "symmetry_number": 1}}, "the_parted_bond_in_the_product": "F–H 2.34 Å, order 0.00", "reaction_enthalpy_at_298_K_kJ_mol": {"ωB97M-V": -178.6, "PW6B95-D3(BJ)": -186.2, "PBE0-D3(BJ)": -170.5, "r²SCAN-D4": -189.7, "range": "19.2 kJ/mol, 11% of their mean size", "signs": "agree"}, "of_which_zero_point_kJ_mol": 10.6, "reaction_entropy_at_298_K_J_mol_K": -159.2, "ωB97M-V_reaction_free_energy_at_1_bar_kJ_mol": {"100 °C": -119.2, "200 °C": -103.3, "300 °C": -87.3, "400 °C": -71.4}, "paths": [{"whole_spin": "singlet", "tries": 280, "path": "The lowest found. A lower one may exist.", "stages": [{"imaginary_mode_cm-1": "589i", "enthalpy_over_the_free_reactants_at_298_K_kJ_mol": {"ωB97M-V": -16.3, "PW6B95-D3(BJ)": -27.5, "PBE0-D3(BJ)": -20.2, "r²SCAN-D4": -34.9, "range": "18.6 kJ/mol, 75% of their mean size", "signs": "agree"}, "of_which_zero_point_kJ_mol": 1.1, "entropy_at_298_K_J_mol_K": -158.3, "parting": ["F–H 1.10 Å, order 0.52"], "forming": ["Ta–F 2.33 Å, order 0.35", "Ta–H 1.92 Å, order 0.34"], "charge_on_the_first_reactants_atoms_e": 0.1, "structure_Å": "Ta 0.00 0.00 0.00; C -1.21 1.62 -1.21; H -0.80 2.11 -2.09; C -2.05 0.48 -1.21; H -2.35 -0.10 -2.08; C -2.38 0.17 0.13; H -2.95 -0.70 0.45; C -1.77 1.13 1.01; H -1.96 1.24 2.07; C -1.05 2.03 0.16; H -0.53 2.93 0.49; C 1.83 1.32 0.40; H 1.74 2.37 0.68; C 1.91 0.22 1.31; H 1.97 0.27 2.40; C 2.13 -0.95 0.51; H 2.17 -1.97 0.88; C 2.20 -0.58 -0.85; H 2.33 -1.26 -1.69; C 1.99 0.82 -0.94; H 2.01 1.41 -1.85; H -0.21 -1.25 -1.24; F -0.55 -1.75 1.43; H -0.32 -0.72 1.75"}]}, {"whole_spin": "triplet", "tries": 276, "path": "None was found, which doesn't show that the reaction is slow.", "lowest_complexes_found": [{"what": "the reactants' complex", "enthalpy_over_the_free_reactants_at_298_K_kJ_mol": {"ωB97M-V": -36.9, "PW6B95-D3(BJ)": -36.2, "PBE0-D3(BJ)": -40.6, "r²SCAN-D4": -41.0, "range": "4.8 kJ/mol, 12% of their mean size", "signs": "agree"}, "entropy_at_298_K_J_mol_K": -116.1, "parting": ["F–H 0.96 Å, order 0.84"], "forming": ["Ta–F 3.48 Å, order 0.07", "Ta–H 2.65 Å, order 0.08"], "charge_on_the_first_reactants_atoms_e": 0.14, "spin_on_them": 1.97}]}], "rates": {"whole_spin": "singlet", "caution": "Some of these results are doubtful; see the notes after them.", "°C": [100, 200, 300, 400], "log10_rate_constant_cm3_per_molecule_and_s": {"ωB97M-V": [-12.4, -12.7, -12.8, -12.9], "PW6B95-D3(BJ)": [-10.8, -11.4, -11.8, -12.0], "PBE0-D3(BJ)": [-11.8, -12.2, -12.5, -12.6], "r²SCAN-D4": [-9.9, -10.6, -11.1, -11.4], "range": [2.5, 2.1, 1.7, 1.5]}, "ωB97M-V_log10_chance_per_collision": [-3.1, -3.4, -3.6, -3.7], "ωB97M-V_limited_at_300_°C_by": "a saddle", "ωB97M-V_tunnelling_factor_at_the_highest_saddle": [1.0, 1.0, 1.0, 1.0], "notes_on_the_results": {"caution": ["The triplet path has no rate, and may lie lower, so the real rate may be far higher than the one given."]}}, "doubts": ["A single product has to lose its energy in collisions, so at a reactor's low pressure the rate can be far lower, or the product may fall apart in another way.", "An open 5d shell has strong spin–orbit coupling, which is left out, and can move these energies by tens of kJ/mol.", "Some of these results are doubtful; see the notes after them."], "notes_on_the_results": {"doubts": ["The rate is the singlet path's, which the reactants in their lowest spins can reach only by a change of spin. That crossing wasn't calculated, and can make it far slower.", "Its highest saddle lies below the free reactants in electronic energy, where transition-state theory overstates the rate. No barrier was sought on the way into the complex before it.", "The triplet path has no rate, and may lie lower, so the real rate may be far higher than the one given."]}, "run_times": ["search over shapes, conformers and spins, with the learned potential OrbMol-v2, 3 runs (2 to 24 atoms): 12 to 265 s each on 4 vCPUs (AMD EPYC).", "ωB97X-D3(BJ) relaxations and vibrations, and single points in four functionals, in PySCF, 2 runs (22 to 24 atoms): 4,456 to 6,101 s each on 8 vCPUs (AMD EPYC).", "ωB97X-D3(BJ) relaxations and vibrations, and single points in four functionals, in PySCF (2 atoms): 10 s on 4 vCPUs (AMD EPYC).", "search for a reaction's path, with the learned potential OrbMol-v2, 4 runs (24 atoms): 1,143 to 1,762 s each on 16 vCPUs (AMD EPYC).", "ωB97X-D3(BJ) saddle search and vibrations, and single points in four functionals, in PySCF (24 atoms): 2,488 s on 8 vCPUs (Intel Xeon).", "ωB97X-D3(BJ) relaxation of a complex, its vibrations, and single points in four functionals, in PySCF (24 atoms): 7,288 s on 8 vCPUs (AMD EPYC)."]}